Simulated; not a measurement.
{"material": "P4₂/mnm TiO₂(110) on P6₃/mmc BN(0001)", "family": "junctions of semiconductors and insulators", "design": {"substrate": "BN", "film": "TiO2", "fit": 1}, "method": "One abrupt interface between two stoichiometric slabs in vacuum, at 0 K, with the film strained to the substrate. Indices are on the axes of each space group's standard setting. Each crystal was relaxed beforehand in r²SCAN+rVV10 in VASP. The learned potential PET-MAD ranked its faces and endings, and with D3 chose the arrangement, and but for magnetic metals and some other magnets set the film's thinning and inner displacements and each slab's far face, which DFT holds as they are. r²SCAN+rVV10 in our DFT code (PAW, 480 eV, dipole correction) relaxed up to 6 Å on each side of the interface, and the same atoms of each slab alone, for up to three pairs of endings. The values are those of the pair with the highest work of separation less the cost of its two cuts, which is the potential's less what the bare slabs gain in DFT. Band edges are those of the unstrained bulk crystals in HSE06, plus any spin–orbit shift from r²SCAN in VASP, lined up by the atoms' potentials in each slab's middle, and followed to the interface along any field there.", "check_against_measurements": {"summary": "The valence offsets were compared with published measurements on 103 pairs, whatever face was measured, and the conduction offsets on 40, many of them derived from measured gaps. They were 0.91 and 0.93 eV off (root mean square). Half of the valence offsets were within 0.38 eV, but 19 missed by over 1 eV, and the worst by 3.9 eV. Sorted afterwards, those with a face that is said to be made neutral by a partly filled plane, or with a warning of a field, did no better than predicting no change, and those with a gap of over 6 eV were about 1.2 eV off. The work and the dipole are unchecked. About a fifth of the library was added after this comparison: most of its magnets, ordered alloys and semimetals, every crystal of over 24 atoms, and those with Pr, Nd or a noble gas.", "properties": {"valence offset": {"bar": "missed, with a mean error in a change of 0.92 eV, against a bar of 0.35 and 1.76 for predicting no change", "least_change_taken_as_resolved": "0.95 eV"}, "conduction offset": {"bar": "missed, with a mean error in a change of 0.70 eV, against a bar of 0.35 and 1.42 for predicting no change", "least_change_taken_as_resolved": "0.95 eV"}}}, "warnings": ["Nothing tests how far the two crystals would react in time, or whether this interface could be grown. Other faces, endings or oxygen contents can give very different values."], "substrate": {"formula": "BN", "space_group": "P6_3/mmc", "lattice_lengths_A": [2.502, 2.502, 6.471], "face": "(0001)", "cells_in_the_ending": 1, "outer_planes_before_relaxing": "BN, BN at 3.2 Å", "on_the_relaxed_bare_face": "each element's outermost atom lies at a depth of 0.0 Å for B and 0.0 Å for N", "hse06_gap_eV": 5.52, "r2scan_rvv10_gap_without_spin_orbit_coupling_eV": 4.72, "spin_orbit_coupling_included": false, "bare_ionisation_energy_eV": 6.58, "bare_electron_affinity_eV": 1.07}, "film": {"formula": "TiO2", "space_group": "P4_2/mnm", "lattice_lengths_A": [4.587, 4.587, 2.957], "face": "(110)", "cells_in_the_ending": 1, "outer_planes_before_relaxing": "O, Ti₂O₂ at 1.3 Å, O at 2.5 Å", "on_the_relaxed_bare_face": "each element's outermost atom lies at a depth of 0.0 Å for O and 1.0 Å for Ti", "note": "The lattice lengths are the unstrained crystal's, and the bare levels the strained film's.", "hse06_gap_eV": 3.37, "r2scan_rvv10_gap_without_spin_orbit_coupling_eV": 2.21, "spin_orbit_coupling_included": false, "bare_ionisation_energy_eV": 8.05, "bare_electron_affinity_eV": 4.68}, "fit": "3 cells of TiO₂(110) on 11 of BN(0001), with [1-10] along [5-4-10], in 59.6 Å² and 240 atoms; the film is strained by +4.5% and −0.8% in the plane and −0.4% along its normal", "values": {"valence_offset_eV": -1.45, "conduction_offset_eV": -3.59, "work_of_separation_J_per_m2": 0.31, "shortest_distance_across_A": 2.88, "interface_dipole_eV": 0.02, "alignment": "staggered (type II), with the lower conduction edge in TiO₂ and the higher valence edge in BN"}, "standard_errors": {}, "definitions": {"valence_offset_eV": "The film's valence edge less the substrate's.", "conduction_offset_eV": "The film's conduction edge less the substrate's.", "work_of_separation_J_per_m2": "The energy to part the interface into two relaxed slabs, with the film still strained.", "shortest_distance_across_A": "The shortest distance between an atom of the substrate and one of the film.", "interface_dipole_eV": "How far joining raises the film's levels against the substrate's, from where a common vacuum level puts them."}, "search": ["the learned potential PET-MAD, with D3's dispersion, relaxed 32 placings, and has a work of separation of 0.45 J/m² for this one", "BN ends, before relaxing and in one cell of its face, in BN, BN at 3.2 Å", "TiO₂ ends, before relaxing and in one cell of its face, in O, Ti₂O₂ at 1.3 Å, O at 2.5 Å"], "other_endings": [], "bonding": "shortest distance across 2.88 Å (O–N, the film's atom first); contacts within 1.17 times their covalent radii and 0.7 Å of both atoms' shortest: none", "structure": {"cell_A": [[-1.251, 6.501, 0.0], [-8.758, -2.167, 0.0], [0.0, 0.0, 51.2]], "symbols": "B N B N B N B N B N B N B N B N B N B N B N B N B N B N B N B N B N B N B N B N B N B N B N B N B N B N B N B N B N B N B N B N B N B N B N B N B N B N B N B N B N B N B N B N B N B N B N B N B N B N B N B N B N B N B N B N B N B N B N B N B N B N B N B N B N B N O Ti Ti O O O O Ti Ti O O O O Ti Ti O O O O Ti Ti O O O O Ti Ti O O O O Ti Ti O O O O Ti Ti O O O O Ti Ti O O O O Ti Ti O O O O Ti Ti O O O O Ti Ti O O O O Ti Ti O O O O Ti Ti O O O O Ti Ti O O O O Ti Ti O O O O Ti Ti O O O O Ti Ti O O O O Ti Ti O O O", "substrate_atoms": 132, "positions_from_the_learned_potential_A": [[-7.49, 1.44, 6.69], [-6.24, 0.72, 6.69], [-6.27, 0.71, 10.01], [-7.52, 1.44, 10.01], [-7.51, 1.44, 13.38], [-6.26, 0.72, 13.38], [-6.26, 0.72, 16.62], [-7.51, 1.44, 16.62], [-7.52, 1.46, 19.98], [-6.27, 0.74, 19.97], [-6.31, 0.76, 23.33], [-7.57, 1.48, 23.39], [-8.74, 3.61, 6.69], [-7.49, 2.89, 6.69], [-7.52, 2.88, 10.01], [-8.77, 3.6, 10.01], [-8.76, 3.61, 13.38], [-7.51, 2.89, 13.38], [-7.51, 2.89, 16.62], [-8.76, 3.61, 16.62], [-8.77, 3.63, 19.98], [-7.52, 2.9, 19.98], [-7.57, 2.93, 23.34], [-8.82, 3.65, 23.28], [-4.99, 1.44, 6.69], [-3.74, 0.72, 6.69], [-3.76, 0.71, 10.01], [-5.01, 1.44, 10.01], [-5.0, 1.44, 13.38], [-3.75, 0.72, 13.38], [-3.75, 0.72, 16.62], [-5.0, 1.44, 16.62], [-5.02, 1.46, 19.97], [-3.77, 0.74, 19.97], [-3.81, 0.76, 23.26], [-5.06, 1.48, 23.33], [-6.24, 3.61, 6.69], [-4.99, 2.89, 6.69], [-5.01, 2.88, 10.01], [-6.27, 3.6, 10.01], [-6.26, 3.61, 13.38], [-5.0, 2.89, 13.38], [-5.0, 2.89, 16.62], [-6.26, 3.61, 16.62], [-6.27, 3.63, 19.98], [-5.02, 2.9, 19.97], [-5.07, 2.93, 23.3], [-6.32, 3.65, 23.27], [-6.24, -0.72, 6.69], [-6.24, 5.06, 6.69], [-6.27, 5.05, 10.01], [-6.27, -0.73, 10.01], [-6.26, -0.72, 13.38], [-6.26, 5.06, 13.38], [-6.26, 5.06, 16.62], [-6.26, -0.72, 16.62], [-6.27, -0.71, 19.98], [-6.27, 5.07, 19.97], [-6.32, 5.1, 23.24], [-6.32, -0.68, 23.27], [-2.49, 1.44, 6.69], [-1.23, 0.72, 6.69], [-1.26, 0.71, 10.01], [-2.51, 1.44, 10.01], [-2.5, 1.44, 13.38], [-1.25, 0.72, 13.38], [-1.25, 0.72, 16.62], [-2.5, 1.44, 16.62], [-2.52, 1.46, 19.98], [-1.26, 0.74, 19.97], [-1.31, 0.75, 23.29], [-2.56, 1.48, 23.3], [-3.74, 3.61, 6.69], [-2.49, 2.89, 6.69], [-2.51, 2.88, 10.01], [-3.76, 3.6, 10.01], [-3.75, 3.61, 13.38], [-2.5, 2.89, 13.38], [-2.5, 2.89, 16.62], [-3.75, 3.61, 16.62], [-3.77, 3.63, 19.97], [-2.52, 2.9, 19.97], [-2.57, 2.93, 23.31], [-3.82, 3.65, 23.26], [-3.74, -0.72, 6.69], [-3.74, 5.06, 6.69], [-3.76, 5.05, 10.01], [-3.76, -0.73, 10.01], [-3.75, -0.72, 13.38], [-3.75, 5.06, 13.38], [-3.75, 5.06, 16.62], [-3.75, -0.72, 16.62], [-3.77, -0.71, 19.97], [-3.77, 5.07, 19.97], [-3.82, 5.1, 23.21], [-3.82, -0.68, 23.16], [-8.74, -0.72, 6.69], [-7.49, -1.44, 6.69], [-7.52, -1.45, 10.01], [-8.77, -0.73, 10.01], [-8.76, -0.72, 13.38], [-7.51, -1.44, 13.38], [-7.51, -1.44, 16.62], [-8.76, -0.72, 16.62], [-8.77, -0.71, 19.98], [-7.52, -1.43, 19.98], [-7.57, -1.41, 23.31], [-8.82, -0.69, 23.33], [-1.23, 3.61, 6.69], [-8.74, 0.72, 6.69], [-8.77, 0.71, 10.01], [-1.26, 3.6, 10.01], [-1.25, 3.61, 13.38], [-8.76, 0.72, 13.38], [-8.76, 0.72, 16.62], [-1.25, 3.61, 16.62], [-1.26, 3.63, 19.98], [-8.77, 0.74, 19.98], [-8.82, 0.76, 23.37], [-1.32, 3.65, 23.36], [-2.49, 5.78, 6.69], [-1.23, 5.06, 6.69], [-1.26, 5.05, 10.01], [-2.51, 5.77, 10.01], [-2.5, 5.78, 13.38], [-1.25, 5.06, 13.38], [-1.25, 5.06, 16.62], [-2.5, 5.78, 16.62], [-2.51, 5.79, 19.98], [-1.26, 5.07, 19.97], [-1.32, 5.1, 23.3], [-2.57, 5.81, 23.19], [-7.24, 1.25, 44.51], [-7.88, 4.5, 43.11], [-8.71, 0.89, 43.47], [-9.07, 2.92, 43.41], [-8.33, -1.16, 43.42], [-7.23, 1.24, 42.0], [-7.88, 4.52, 41.31], [-7.2, 1.42, 40.16], [-9.37, 4.32, 39.97], [-8.47, -0.41, 40.05], [-8.97, 2.17, 40.08], [-7.87, 4.5, 38.81], [-7.25, 1.25, 38.09], [-7.87, 4.51, 36.84], [-8.71, 0.89, 36.84], [-9.07, 2.88, 36.84], [-8.34, -1.1, 36.84], [-7.25, 1.25, 35.58], [-7.87, 4.51, 34.86], [-7.25, 1.25, 33.61], [-9.33, 4.14, 33.61], [-8.44, -0.37, 33.61], [-8.97, 2.16, 33.6], [-7.87, 4.5, 32.35], [-7.25, 1.25, 31.63], [-7.82, 4.67, 30.31], [-8.74, 1.07, 30.49], [-9.09, 2.84, 30.4], [-8.34, -1.07, 30.37], [-7.26, 1.27, 29.12], [-7.85, 4.49, 28.45], [-7.27, 1.25, 27.34], [-9.36, 4.15, 27.02], [-8.45, -0.33, 27.02], [-8.96, 2.09, 27.01], [-7.87, 4.49, 25.95], [-1.4, 2.69, 44.51], [-2.04, 5.94, 43.11], [-2.87, 2.33, 43.47], [-3.23, 4.37, 43.41], [-2.49, 0.28, 43.42], [-1.4, 2.69, 42.0], [-2.04, 5.96, 41.31], [-1.36, 2.86, 40.16], [-3.53, 5.77, 39.97], [-2.63, 1.03, 40.05], [-3.13, 3.62, 40.08], [-2.03, 5.95, 38.81], [-1.41, 2.7, 38.09], [-2.03, 5.95, 36.84], [-2.87, 2.34, 36.84], [-3.23, 4.33, 36.84], [-2.5, 0.35, 36.84], [-1.41, 2.7, 35.58], [-2.03, 5.95, 34.86], [-1.41, 2.7, 33.61], [-3.49, 5.59, 33.61], [-2.6, 1.08, 33.61], [-3.13, 3.6, 33.6], [-2.03, 5.95, 32.35], [-1.41, 2.7, 31.63], [-1.98, 6.12, 30.31], [-2.9, 2.51, 30.49], [-3.26, 4.28, 30.4], [-2.5, 0.37, 30.37], [-1.42, 2.71, 29.13], [-2.02, 5.94, 28.45], [-1.43, 2.69, 27.34], [-3.51, 5.54, 27.01], [-2.61, 1.11, 27.02], [-3.11, 3.53, 26.99], [-2.03, 5.94, 25.95], [-4.32, 1.97, 44.51], [-4.96, 5.22, 43.11], [-5.79, 1.61, 43.47], [-6.15, 3.64, 43.41], [-5.41, -0.44, 43.42], [-4.32, 1.97, 42.0], [-4.96, 5.24, 41.31], [-4.28, 2.14, 40.16], [-6.45, 5.04, 39.97], [-5.55, 0.31, 40.05], [-6.05, 2.9, 40.08], [-4.95, 5.23, 38.81], [-4.33, 1.98, 38.09], [-4.95, 5.23, 36.84], [-5.79, 1.62, 36.84], [-6.15, 3.6, 36.84], [-5.42, -0.37, 36.84], [-4.33, 1.98, 35.58], [-4.95, 5.23, 34.86], [-4.33, 1.98, 33.61], [-6.41, 4.87, 33.61], [-5.52, 0.35, 33.61], [-6.05, 2.88, 33.6], [-4.95, 5.23, 32.35], [-4.33, 1.98, 31.63], [-4.9, 5.4, 30.31], [-5.82, 1.79, 30.49], [-6.17, 3.56, 30.4], [-5.42, -0.35, 30.37], [-4.34, 1.98, 29.12], [-4.93, 5.21, 28.45], [-4.34, 1.9, 27.33], [-6.43, 4.81, 27.01], [-5.53, 0.39, 27.02], [-6.04, 2.8, 27.0], [-4.95, 5.2, 25.95]], "relaxed_positions_A": [[-7.49, 1.44, 6.69], [-6.24, 0.72, 6.69], [-6.27, 0.71, 10.01], [-7.52, 1.44, 10.01], [-7.51, 1.44, 13.38], [-6.26, 0.72, 13.38], [-6.26, 0.72, 16.62], [-7.51, 1.44, 16.62], [-7.53, 1.46, 19.94], [-6.27, 0.74, 19.94], [-6.32, 0.76, 23.29], [-7.57, 1.49, 23.35], [-8.74, 3.61, 6.69], [-7.49, 2.89, 6.69], [-7.52, 2.88, 10.01], [-8.77, 3.6, 10.01], [-8.76, 3.61, 13.38], [-7.51, 2.89, 13.38], [-7.51, 2.89, 16.62], [-8.76, 3.61, 16.62], [-8.78, 3.63, 19.94], [-7.53, 2.91, 19.94], [-7.58, 2.93, 23.28], [-8.83, 3.65, 23.23], [-4.99, 1.44, 6.69], [-3.74, 0.72, 6.69], [-3.76, 0.71, 10.01], [-5.01, 1.44, 10.01], [-5.0, 1.44, 13.38], [-3.75, 0.72, 13.38], [-3.75, 0.72, 16.62], [-5.0, 1.44, 16.62], [-5.02, 1.46, 19.93], [-3.77, 0.74, 19.93], [-3.82, 0.76, 23.22], [-5.07, 1.48, 23.29], [-6.24, 3.61, 6.69], [-4.99, 2.89, 6.69], [-5.01, 2.88, 10.01], [-6.27, 3.6, 10.01], [-6.26, 3.61, 13.38], [-5.0, 2.89, 13.38], [-5.0, 2.89, 16.62], [-6.26, 3.61, 16.62], [-6.28, 3.63, 19.94], [-5.02, 2.91, 19.93], [-5.07, 2.93, 23.26], [-6.32, 3.65, 23.24], [-6.24, -0.72, 6.69], [-6.24, 5.06, 6.69], [-6.27, 5.05, 10.01], [-6.27, -0.73, 10.01], [-6.26, -0.72, 13.38], [-6.26, 5.06, 13.38], [-6.26, 5.06, 16.62], [-6.26, -0.72, 16.62], [-6.28, -0.71, 19.94], [-6.28, 5.07, 19.93], [-6.32, 5.1, 23.2], [-6.32, -0.68, 23.23], [-2.49, 1.44, 6.69], [-1.23, 0.72, 6.69], [-1.26, 0.71, 10.01], [-2.51, 1.44, 10.01], [-2.5, 1.44, 13.38], [-1.25, 0.72, 13.38], [-1.25, 0.72, 16.62], [-2.5, 1.44, 16.62], [-2.52, 1.46, 19.93], [-1.27, 0.74, 19.93], [-1.32, 0.76, 23.23], [-2.57, 1.48, 23.26], [-3.74, 3.61, 6.69], [-2.49, 2.89, 6.69], [-2.51, 2.88, 10.01], [-3.76, 3.6, 10.01], [-3.75, 3.61, 13.38], [-2.5, 2.89, 13.38], [-2.5, 2.89, 16.62], [-3.75, 3.61, 16.62], [-3.77, 3.63, 19.93], [-2.52, 2.91, 19.94], [-2.57, 2.93, 23.26], [-3.82, 3.65, 23.23], [-3.74, -0.72, 6.69], [-3.74, 5.06, 6.69], [-3.76, 5.05, 10.01], [-3.76, -0.73, 10.01], [-3.75, -0.72, 13.38], [-3.75, 5.06, 13.38], [-3.75, 5.06, 16.62], [-3.75, -0.72, 16.62], [-3.77, -0.71, 19.93], [-3.77, 5.07, 19.93], [-3.82, 5.1, 23.17], [-3.82, -0.68, 23.14], [-8.74, -0.72, 6.69], [-7.49, -1.44, 6.69], [-7.52, -1.45, 10.01], [-8.77, -0.73, 10.01], [-8.76, -0.72, 13.38], [-7.51, -1.44, 13.38], [-7.51, -1.44, 16.62], [-8.76, -0.72, 16.62], [-8.78, -0.71, 19.94], [-7.53, -1.43, 19.94], [-7.57, -1.41, 23.25], [-8.83, -0.68, 23.28], [-1.23, 3.61, 6.69], [-8.74, 0.72, 6.69], [-8.77, 0.71, 10.01], [-1.26, 3.6, 10.01], [-1.25, 3.61, 13.38], [-8.76, 0.72, 13.38], [-8.76, 0.72, 16.62], [-1.25, 3.61, 16.62], [-1.27, 3.63, 19.94], [-8.78, 0.74, 19.94], [-8.83, 0.76, 23.31], [-1.32, 3.65, 23.3], [-2.49, 5.78, 6.69], [-1.23, 5.06, 6.69], [-1.26, 5.05, 10.01], [-2.51, 5.77, 10.01], [-2.5, 5.78, 13.38], [-1.25, 5.06, 13.38], [-1.25, 5.06, 16.62], [-2.5, 5.78, 16.62], [-2.52, 5.8, 19.93], [-1.27, 5.07, 19.94], [-1.32, 5.1, 23.24], [-2.57, 5.82, 23.15], [-7.24, 1.24, 44.52], [-7.87, 4.49, 43.12], [-8.7, 0.88, 43.48], [-9.07, 2.91, 43.41], [-8.32, -1.17, 43.43], [-7.23, 1.24, 42.01], [-7.88, 4.51, 41.32], [-7.2, 1.41, 40.17], [-9.37, 4.31, 39.97], [-8.47, -0.42, 40.06], [-8.97, 2.17, 40.08], [-7.87, 4.5, 38.82], [-7.24, 1.25, 38.1], [-7.87, 4.5, 36.84], [-8.7, 0.88, 36.84], [-9.07, 2.87, 36.85], [-8.34, -1.1, 36.84], [-7.24, 1.25, 35.59], [-7.87, 4.5, 34.87], [-7.24, 1.25, 33.61], [-9.33, 4.14, 33.61], [-8.44, -0.38, 33.61], [-8.97, 2.15, 33.61], [-7.87, 4.5, 32.36], [-7.24, 1.25, 31.64], [-7.82, 4.66, 30.31], [-8.74, 1.05, 30.47], [-9.09, 2.83, 30.41], [-8.34, -1.08, 30.39], [-7.25, 1.25, 29.12], [-7.87, 4.49, 28.46], [-7.25, 1.24, 27.31], [-9.31, 4.14, 27.01], [-8.44, -0.32, 27.03], [-8.95, 2.09, 27.03], [-7.86, 4.49, 25.97], [-1.4, 2.68, 44.52], [-2.04, 5.93, 43.12], [-2.87, 2.32, 43.48], [-3.23, 4.36, 43.41], [-2.49, 0.27, 43.43], [-1.39, 2.68, 42.01], [-2.04, 5.96, 41.32], [-1.36, 2.86, 40.17], [-3.53, 5.76, 39.97], [-2.63, 1.02, 40.06], [-3.13, 3.61, 40.08], [-2.03, 5.94, 38.82], [-1.41, 2.69, 38.1], [-2.03, 5.94, 36.84], [-2.87, 2.33, 36.84], [-3.23, 4.32, 36.85], [-2.5, 0.34, 36.84], [-1.41, 2.69, 35.59], [-2.03, 5.94, 34.87], [-1.41, 2.69, 33.61], [-3.49, 5.58, 33.61], [-2.6, 1.07, 33.61], [-3.13, 3.59, 33.61], [-2.03, 5.94, 32.36], [-1.41, 2.69, 31.64], [-1.98, 6.1, 30.31], [-2.9, 2.49, 30.47], [-3.25, 4.27, 30.41], [-2.5, 0.36, 30.39], [-1.41, 2.7, 29.12], [-2.03, 5.94, 28.47], [-1.41, 2.69, 27.31], [-3.46, 5.55, 27.01], [-2.6, 1.12, 27.03], [-3.1, 3.54, 27.02], [-2.02, 5.94, 25.97], [-4.32, 1.96, 44.52], [-4.96, 5.21, 43.12], [-5.79, 1.6, 43.48], [-6.15, 3.64, 43.41], [-5.4, -0.45, 43.43], [-4.31, 1.96, 42.01], [-4.96, 5.23, 41.32], [-4.28, 2.13, 40.17], [-6.45, 5.04, 39.97], [-5.55, 0.3, 40.06], [-6.05, 2.89, 40.08], [-4.95, 5.22, 38.82], [-4.32, 1.97, 38.1], [-4.95, 5.22, 36.84], [-5.79, 1.61, 36.84], [-6.15, 3.6, 36.85], [-5.42, -0.38, 36.84], [-4.32, 1.97, 35.59], [-4.95, 5.22, 34.87], [-4.33, 1.97, 33.61], [-6.41, 4.86, 33.61], [-5.52, 0.34, 33.61], [-6.05, 2.87, 33.61], [-4.95, 5.22, 32.36], [-4.32, 1.97, 31.64], [-4.9, 5.38, 30.31], [-5.82, 1.77, 30.47], [-6.17, 3.55, 30.4], [-5.42, -0.36, 30.39], [-4.33, 1.97, 29.12], [-4.95, 5.22, 28.46], [-4.32, 1.91, 27.31], [-6.38, 4.81, 27.01], [-5.52, 0.4, 27.03], [-6.02, 2.81, 27.02], [-4.93, 5.21, 25.97]], "largest_force_eV_per_A": 0.079}, "run_times": ["structure search with the learned potential PET-MAD and D3 (240 atoms): 786 s on 16 vCPUs (AMD EPYC).", "r²SCAN+rVV10 potentials and edges of a bulk crystal in our DFT code, 2 runs (4 to 6 atoms): 3 to 4 s each on 16 vCPUs (AMD EPYC).", "HSE06 band edges of a bulk crystal in our DFT code, 2 runs (4 to 6 atoms): 4 to 6 s each on 16 vCPUs (AMD EPYC).", "r²SCAN+rVV10 relaxation of a slab in our DFT code, 3 runs (108 to 240 atoms): 41 to 351 s each on 16 vCPUs (Intel Xeon).", "r²SCAN+rVV10 single point of a slab in our DFT code, 3 runs (108 to 240 atoms): 73 to 283 s each on 16 vCPUs (Intel Xeon)."]}